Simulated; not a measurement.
{"formula": "CrCmOS2", "space_group": "C2/m", "property": "Bader charges", "method": {"name": "r²SCAN, with Bader's analysis of the density", "program": "our DFT code", "known_error": "In our tests on over 100 crystals, our DFT code's and VASP's mean charges of an element differed by 0.01 e in the median, and by about 0.3 e at most, in perchlorates, where our DFT code's match a calculation with all the electrons."}, "notes": ["Sites are numbered by element in the order of the structure's list, and are given only where an element's atoms differ by 0.05 e or more.", "A Bader charge is not an oxidation state: in a salt it's usually smaller, and in an alloy it also counts how the atoms share the space.", "Our own script averages the atoms' charges, and gives any maximum of the density on a bond between two like atoms of a non-metal or metalloid to those atoms.", "The values leave out spin–orbit coupling.", "The remaining notes are on the crystal's structure and ground state.", "Nearly all the compounds of Cm from which the hull is built are copies of like elements' compounds, so a missing competing phase is likelier than usual.", "r²SCAN can choose the wrong magnetic order, or give one to a crystal that really has none."], "caution": "The crystal's structure or ground state is in some doubt; see the notes after the results.", "structure": {"cell": {"a": 11.465, "b": 3.662, "c": 7.861, "beta": 90.37}, "sites": [["Cr", "2a", 0, 0, 0], ["Cr", "2d", 0, 0.5, 0.5], ["Cm", "4i", 0.2336, 0, 0.2926], ["O", "4i", 0.334, 0, 0.5604], ["S", "4i", 0.0453, 0, 0.6986], ["S", "4i", 0.3634, 0, 0.9701]], "relaxed_in": "r²SCAN", "starting_structure": "a guess, made by putting other elements into another crystal's structure, with its cell estimated from like compounds, by learned potentials and a fit to DFT's volumes"}, "values": {"mean_charges_e": {"Cr": 1.48, "Cm": 1.99, "O": -1.3, "S": -1.09}, "charges_of_unlike_sites_e": {"Cr1": 1.39, "Cr2": 1.58}, "mean_basin_volumes_Å3": {"Cr": 9.4, "Cm": 17.4, "O": 11.4, "S": 22.2}}, "ground_state": {"method": "r²SCAN", "program": "our DFT code", "energy_above_hull_meV_per_atom": 0, "magnetic_order": "antiferromagnetic", "kind_of_order_is_decided_in_this_method": false}, "notes_on_the_results": {"notes": ["The remaining notes are on the crystal's structure and ground state.", "The magnetic order is undecided, since the lowest states are too close to rank with confidence.", "The gap depends on the order: in r²SCAN and on the same k-points, another state, with a net moment of 4.0 μB per formula unit, has a gap that is 0.13 eV narrower.", "Without a U, the gap in r²SCAN of a compound with moments on an open d shell can be several times too narrow."]}, "run_times": {"this_property": ["Our DFT code, r²SCAN single point with Bader charges (20 atoms, 120 k-points, spin-polarised): 53 s on 16 vCPUs (Intel Xeon)."]}}